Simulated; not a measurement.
{"material": "Pm-3m ScPd₃(100) on I-42m Cu₂CdSnS₄(001)", "family": "metals on semiconductors and insulators", "design": {"substrate": "Cu2CdSnS4", "film": "ScPd3", "fit": 1}, "method": "One abrupt interface between two stoichiometric slabs in vacuum, at 0 K, with the film strained to the substrate. Indices are on the axes of each space group's standard setting. Each crystal was relaxed beforehand in r²SCAN+rVV10 in VASP. The learned potential PET-MAD ranked its faces and endings, and with D3 chose the arrangement, and but for magnetic metals and some other magnets set the film's thinning and inner displacements and each slab's far face, which DFT holds as they are. r²SCAN+rVV10 in our DFT code (PAW, 480 eV, dipole correction) relaxed up to 6 Å on each side of the interface, and the same atoms of each slab alone, for up to three pairs of endings. The values are those of the pair with the highest work of separation less the cost of its two cuts, which is the potential's less what the bare slabs gain in DFT. Band edges are those of the unstrained bulk crystals in HSE06, plus any spin–orbit shift from r²SCAN in VASP, lined up by the atoms' potentials in each slab's middle, and followed to the interface along any field there.", "check_against_measurements": {"summary": "The barriers were compared with published measurements on 249 pairs, whatever face was measured and with a pair's two barriers related by its measured gap, and were 0.45 eV off for electrons and 0.53 for holes (root mean square), with the largest misses on wide gaps. Their differences between two substrates under one metal beat predicting none, though for electrons only narrowly without the gaps of over 5 eV, but those between two metals on one substrate didn't: they were 0.44 eV off against 0.38, though 70% of those measured at 0.2 eV or more had the right sign. The works were compared with those of 62 pairs, mostly from liquid drops on ceramics or glass and then raised by 28% (the median by which the solid metals' calculated surface energies exceed their liquids' measured surface tensions), and were 0.76 J/m² too high on average, most of all on nitrides, SiC and diamond, and their differences were worse than predicting none (1.04 against 0.54 J/m²). The dipole is unchecked. Where two metals' barriers were calculated to differ by 0.65 eV or more, the measured difference was typically a third of that, so a ranking of metals is the calculation's, and may not hold in real contacts. The 25 electron barriers that were calculated at 0.6 eV or less, with 1.5 eV or more for holes, were 0.5 eV too low on average. About a fifth of the library was added after this comparison: most of its magnets, ordered alloys and semimetals, every crystal of over 24 atoms, and those with Pr, Nd or a noble gas. Eleven electron barriers with those metals, seven of them Cr's, were then 0.77 eV off, or 0.43 without Cr on BN, which was 2.2 eV too low. Three more were stopped unfinished.", "properties": {"electron barrier": {"bar": "missed, with an error in a change of substrate of 0.63 eV, against a bar of 0.40 and 1.31 for predicting no change", "least_change_taken_as_resolved": "0.65 eV"}, "hole barrier": {"bar": "missed, with an error in a change of substrate of 0.80 eV, against a bar of 0.40 and 1.71 for predicting no change", "least_change_taken_as_resolved": "0.8 eV"}}, "failed": {"a barrier's change between two metals on one substrate": "an error of 0.44 eV, against a bar of 0.40 and 0.38 for predicting no change", "work of separation": "an error in a change of 1.04 J/m², against a bar of 0.45 and 0.54 for predicting no change"}}, "warnings": ["Nothing tests how far the two crystals would react in time, or whether this interface could be grown. Other faces, endings or oxygen contents can give very different values."], "caution": "Some of these results are doubtful; see the notes after them.", "substrate": {"formula": "Cu2CdSnS4", "space_group": "I-42m", "lattice_lengths_A": [5.559, 5.559, 10.857], "face": "(001)", "cells_in_the_ending": 1, "outer_planes_before_relaxing": "Cu, S₂ at 1.2 Å, CdSn at 2.7 Å (the cut goes through a plane of Cu₂, and leaves it partly filled, with Cu)", "on_the_relaxed_bare_face": "each element's outermost atom lies at a depth of 0.0 Å for Cu, 0.1 Å for S, 1.6 Å for Cd and 1.6 Å for Sn", "hse06_gap_eV": 1.07, "r2scan_rvv10_gap_without_spin_orbit_coupling_eV": 0.29, "spin_orbit_coupling_included": true, "bare_ionisation_energy_eV": 5.59, "bare_electron_affinity_eV": 4.52}, "film": {"formula": "ScPd3", "space_group": "Pm-3m", "lattice_lengths_A": [3.966, 3.966, 3.966], "face": "(100)", "cells_in_the_ending": 1, "outer_planes_before_relaxing": "ScPd, Pd₂ at 2.0 Å", "on_the_relaxed_bare_face": "each element's outermost atom lies at a depth of 0.0 Å for Pd and 0.1 Å for Sc", "note": "The lattice lengths are the unstrained crystal's, and the bare levels the strained film's.", "bare_work_function_eV": 4.19}, "fit": "2 cells of ScPd₃(100) on 1 of Cu₂CdSnS₄(001), with [01-1] along [100], in 30.9 Å² and 64 atoms; the film is strained by −0.9% and −0.9% in the plane and +1.1% along its normal", "values": {"electron_barrier_eV": 0.33, "hole_barrier_eV": 0.74, "work_of_separation_J_per_m2": 1.97, "shortest_distance_across_A": 2.45, "interface_dipole_eV": -0.66}, "standard_errors": {}, "definitions": {"electron_barrier_eV": "The substrate's conduction edge less the Fermi level.", "hole_barrier_eV": "The Fermi level less the substrate's valence edge.", "work_of_separation_J_per_m2": "The energy to part the interface into two relaxed slabs, with the film still strained.", "shortest_distance_across_A": "The shortest distance between an atom of the substrate and one of the film.", "interface_dipole_eV": "How far joining raises the film's levels against the substrate's, from where a common vacuum level puts them."}, "search": ["the learned potential PET-MAD, with D3's dispersion, relaxed 32 placings of 2 pairs of endings, and has a work of separation of 2.14 J/m² for this one", "Cu₂CdSnS₄ ends, before relaxing and in one cell of its face, in Cu, S₂ at 1.2 Å, CdSn at 2.7 Å (the cut goes through a plane of Cu₂, and leaves it partly filled, with Cu)", "ScPd₃ ends, before relaxing and in one cell of its face, in ScPd, Pd₂ at 2.0 Å"], "other_endings": ["in the same DFT with ScPd₃ ending in Pd₂, ScPd at 2.0 Å, which ranks 0.57 J/m² behind: electron barrier 0.04 eV, hole barrier 1.03 eV, dipole +0.26 eV and work of separation 1.40 J/m², with a bare work function of 4.82 eV for ScPd₃ and Pd–S nearest across (its joined cell's furthest atom, of Cu, moved 0.58 Å; less sure, for charge in r²SCAN's own bands)"], "bonding": "shortest distance across 2.45 Å (Pd–S, the film's atom first); contacts within 1.17 times their covalent radii and 0.7 Å of both atoms' shortest: Pd–S 9.7 per nm² at 2.45–2.61 Å, Pd–Cu 3.2 per nm² at 2.50 Å, Sc–S 9.7 per nm² at 2.59–2.71 Å, Sc–Cu 3.2 per nm² at 3.09 Å", "structure": {"cell_A": [[5.559, 0.0, 0.0], [0.0, 5.559, 0.0], [0.0, 0.0, 50.4]], "symbols": "Cu S S Cd Sn S S Cu Cu S S Cd Sn S S Cu Cu S S Cd Sn S S Cu Cu S S Cd Sn S S Cu Cu S S Cd Sn S S Cu Pd Pd Sc Pd Pd Pd Sc Pd Pd Pd Sc Pd Pd Pd Sc Pd Pd Pd Sc Pd Pd Pd Sc Pd", "substrate_atoms": 40, "positions_from_the_learned_potential_A": [[0.0, 2.79, 6.73], [4.01, 1.35, 6.81], [1.57, 4.21, 6.81], [0.0, 5.56, 8.31], [2.78, 2.78, 8.34], [1.44, 1.43, 9.87], [4.13, 4.12, 9.87], [2.78, 5.55, 11.04], [0.0, 2.77, 11.04], [1.34, 4.22, 12.24], [4.22, 1.34, 12.24], [2.78, 2.78, 13.76], [5.56, 5.56, 13.76], [4.22, 4.22, 15.28], [1.34, 1.34, 15.28], [5.56, 2.78, 16.47], [2.78, 5.56, 16.47], [4.12, 1.44, 17.67], [1.44, 4.12, 17.67], [5.56, 5.56, 19.19], [2.78, 2.78, 19.19], [1.44, 1.44, 20.71], [4.12, 4.12, 20.71], [2.78, 5.56, 21.9], [5.56, 2.78, 21.9], [1.34, 4.22, 23.1], [4.22, 1.34, 23.1], [2.78, 2.78, 24.62], [5.56, 5.56, 24.62], [4.22, 4.22, 26.14], [1.34, 1.34, 26.14], [5.54, 2.75, 27.39], [2.71, 5.49, 27.29], [4.03, 1.37, 28.47], [1.42, 4.12, 28.58], [0.27, 0.38, 29.93], [3.28, 3.16, 29.98], [1.37, 2.14, 31.55], [4.23, 0.12, 32.21], [5.27, 3.67, 31.52], [4.05, 3.11, 43.67], [1.27, 3.11, 43.67], [2.66, 4.5, 41.79], [2.66, 1.72, 41.72], [4.05, 3.11, 39.74], [1.27, 3.11, 39.74], [2.67, 4.5, 37.79], [2.65, 1.73, 37.77], [4.04, 3.09, 35.76], [1.28, 3.1, 35.77], [2.63, 4.45, 33.82], [2.71, 1.75, 33.69], [1.27, 0.33, 43.67], [4.05, 0.33, 43.67], [5.44, 1.72, 41.79], [5.44, 4.5, 41.72], [1.27, 0.33, 39.74], [4.05, 0.33, 39.74], [5.44, 1.72, 37.8], [5.45, 4.5, 37.75], [1.3, 0.35, 35.77], [4.04, 0.35, 35.79], [5.52, 1.73, 33.79], [5.48, 4.5, 33.91]], "relaxed_positions_A": [[0.0, 2.79, 6.73], [4.01, 1.35, 6.81], [1.57, 4.21, 6.81], [0.0, 5.56, 8.31], [2.78, 2.78, 8.34], [1.44, 1.43, 9.87], [4.13, 4.12, 9.87], [2.78, 5.55, 11.04], [0.0, 2.77, 11.04], [1.34, 4.22, 12.24], [4.22, 1.34, 12.24], [2.78, 2.78, 13.76], [5.56, 5.56, 13.76], [4.22, 4.22, 15.28], [1.34, 1.34, 15.28], [5.56, 2.78, 16.47], [2.78, 5.56, 16.47], [4.12, 1.44, 17.67], [1.44, 4.12, 17.67], [5.56, 5.56, 19.19], [2.78, 2.78, 19.19], [1.44, 1.44, 20.71], [4.12, 4.12, 20.71], [2.78, 5.56, 21.9], [5.56, 2.78, 21.9], [1.34, 4.22, 23.1], [4.22, 1.34, 23.1], [2.78, 2.78, 24.62], [5.56, 5.56, 24.62], [4.22, 4.22, 26.14], [1.34, 1.34, 26.14], [5.52, 2.75, 27.39], [2.7, 5.48, 27.29], [4.06, 1.34, 28.48], [1.42, 4.12, 28.59], [0.37, 0.45, 29.93], [3.3, 3.18, 29.97], [1.37, 2.22, 31.59], [4.15, 0.12, 32.19], [5.29, 3.75, 31.52], [4.05, 3.1, 43.7], [1.27, 3.1, 43.7], [2.66, 4.49, 41.81], [2.66, 1.71, 41.74], [4.05, 3.1, 39.76], [1.27, 3.1, 39.76], [2.66, 4.49, 37.82], [2.64, 1.72, 37.79], [4.04, 3.07, 35.77], [1.28, 3.08, 35.76], [2.64, 4.42, 33.87], [2.71, 1.69, 33.69], [1.27, 0.32, 43.7], [4.05, 0.32, 43.7], [5.44, 1.71, 41.81], [5.44, 4.49, 41.74], [1.27, 0.32, 39.76], [4.05, 0.32, 39.76], [5.43, 1.7, 37.82], [5.44, 4.48, 37.75], [1.29, 0.33, 35.78], [4.03, 0.33, 35.79], [5.5, 1.7, 33.83], [5.45, 4.5, 33.9]], "largest_force_eV_per_A": 0.02}, "notes_on_the_results": {"known_limit": "Against measurements of liquid metals on crystals with a gap, this method's works of separation did worse than predicting no change. They are those of ideal, clean faces, and can be many times the measured ones, above all on diamond, SiC and nitrides. Our DFT code often warns that a k-mesh, which is shifted off Γ, lacks the crystal's symmetry. For 107 bulk crystals with that warning, the HSE06 gaps were within 0.1 eV of VASP's. Its effect on the slabs is untested. ", "warnings": ["Cu₂CdSnS₄'s bare levels, and so the dipole, are those of its partly filled plane, and may be far from a real surface's. So may the line-up, where the crystals hardly bond.", "The joined cell has rearranged, moving an atom of S in Cu₂CdSnS₄ by 1.7 Å, and another search could end elsewhere."]}, "run_times": ["structure search with the learned potential PET-MAD and D3 (64 atoms): 169 s on 16 vCPUs (AMD EPYC).", "r²SCAN+rVV10 potentials and edges of a bulk crystal in our DFT code (8 atoms): 5 s on 16 vCPUs (AMD EPYC).", "HSE06 band edges of a bulk crystal in our DFT code (8 atoms): 10 s on 16 vCPUs (AMD EPYC).", "r²SCAN+rVV10 relaxation of a slab in our DFT code, 5 runs (24 to 64 atoms): 42 to 182 s each on 16 vCPUs (AMD EPYC, Intel Xeon).", "r²SCAN+rVV10 single point of a slab in our DFT code, 5 runs (24 to 64 atoms): 15 to 154 s each on 16 vCPUs (AMD EPYC, Intel Xeon)."]}